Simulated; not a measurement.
{"formula": "CsLu(SeO4)2", "space_group": "P-3", "property": "orbital make-up of the electronic states", "method": {"name": "r²SCAN, with Löwdin's projections of the states", "program": "our DFT code", "known_error": "In our tests on 61 crystals, our DFT code and VASP agreed within 0.05 eV on a centre and 1 point on a share nine times in ten, but another choice of orbitals often changes a share by 10 to 60% of itself, and typically moves a centre by 0.1 eV, or by 0.3 for an early metal's d and 0.7 for a metal's p."}, "notes": ["Our DFT code projects the states on free atoms' orbitals, made orthogonal by Löwdin's method, and our own script averages over energy, so counts and shares are approximate.", "A shell's centre is the mean energy of the middle 80% of its filled states, over all its element's atoms, and its marks are the means around their 10% and 90% points. Its count includes its share of the bonds, so a formally empty shell has one too.", "What a shell has below the lowest energy that is counted, as in the 2s bands of N, O and F, is left out, so its count can be short.", "Energies are from the valence-band top, and states are counted down to −12 eV, or −17 for Cs 5p. A shell may have gaps between its marks, so its centre is a mean and needn't be a level. Weight in a distant band can pull a mark far out, and the centre too.", "The shares of the highest filled and the lowest empty state are means over any states that are degenerate with them. Those within 0.3 eV can differ, since a flatter band nearby can outweigh that state.", "The empty d shell of Cs isn't projected on, so the other atoms' shares take in part of that weight.", "The d shell of Lu is wide enough to take in part of the neighbours' states, so its weight in the filled states can be too high.", "r²SCAN puts Lu's filled 4f levels too high, so their centre is too shallow, and their share of the highest filled states can be too high.", "These states are calculated without spin–orbit coupling, which would split Cs 5p, Lu 4f and Se 4p.", "The remaining notes are on the crystal's structure and ground state.", "The gap in r²SCAN is typically 20 to 30% too narrow, by our tests."], "caution": "Some of these results are doubtful; see the notes after them.", "structure": {"cell": {"a": 5.377, "c": 8.954}, "sites": [["Cs", "1a", 0, 0, 0], ["Lu", "1b", 0, 0, 0.5], ["Se", "2d", "1/3", "2/3", 0.2883], ["O", "2d", "1/3", "2/3", 0.1078], ["O", "6g", 0.0752, 0.3561, 0.352]], "relaxed_in": "r²SCAN", "starting_structure": "a guess, made by putting other elements into another crystal's structure, and relaxing or resizing it with learned potentials"}, "values": {"filled_shells": {"Cs 5p": {"electrons_per_atom": 6.0, "centre_eV": -5.11, "lower_mark_eV": -5.4, "upper_mark_eV": -4.4}, "Lu 5d": {"electrons_per_atom": 1.2, "centre_eV": -3.12, "lower_mark_eV": -7.3, "upper_mark_eV": -0.9}, "Lu 4f": {"electrons_per_atom": 14.0, "centre_eV": -1.4, "lower_mark_eV": -1.8, "upper_mark_eV": -0.9}, "Se 4p": {"electrons_per_atom": 1.4, "centre_eV": -5.1, "lower_mark_eV": -5.7, "upper_mark_eV": -3.1}, "O 2p": {"electrons_per_atom": 4.9, "centre_eV": -1.87, "lower_mark_eV": -5.6, "upper_mark_eV": -0.1}}, "shares_within_0.3_eV_of_the_valence_band_top_percent": {"O 2p": 93, "Lu 4f": 4, "the rest": 2}, "shares_within_0.3_eV_of_the_conduction_band_bottom_percent": {"O 2p": 28, "Se 4p": 1, "the rest": 71}, "shares_of_the_highest_filled_state_percent": {"O 2p": 91, "Lu 4f": 7, "the rest": 1}, "shares_of_the_lowest_empty_state_percent": {"O 2p": 25, "Se 4p": 1, "the rest": 74}}, "ground_state": {"method": "r²SCAN", "program": "our DFT code", "energy_above_hull_meV_per_atom": 0, "magnetic_order": "none"}, "notes_on_the_results": {"notes": ["The highest energy at which Cs 5p holds most of the states is −4.84 eV, with no empty range between that and the next filled states.", "The rest of the states lies in shells that aren't named, such as most elements' outer s, or in no orbital, as between the atoms. At the conduction-band bottom it is so large that the named shells are a poor description. Most metals' empty p shells aren't projected on, so their neighbours' counts and shares take in part of that weight."]}, "run_times": {"this_property": ["Our DFT code, r²SCAN single point with density of states (12 atoms, 108 k-points, 1,008-point k-mesh for the density of states): 12 s on 16 vCPUs (AMD EPYC)."]}}